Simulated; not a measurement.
{"material": "Fm-3m HfN(100) on P6₃mc AlN(10-10)", "family": "metals on semiconductors and insulators", "design": {"substrate": "AlN", "film": "HfN", "fit": 1}, "method": "One abrupt interface between two stoichiometric slabs in vacuum, at 0 K, with the film strained to the substrate. Indices are on the axes of each space group's standard setting. Each crystal was relaxed beforehand in r²SCAN+rVV10 in VASP. The learned potential PET-MAD ranked its faces and endings, and with D3 chose the arrangement, and but for magnetic metals and some other magnets set the film's thinning and inner displacements and each slab's far face, which DFT holds as they are. r²SCAN+rVV10 in our DFT code (PAW, 480 eV, dipole correction) relaxed up to 6 Å on each side of the interface, and the same atoms of each slab alone, for up to three pairs of endings. The values are those of the pair with the highest work of separation less the cost of its two cuts, which is the potential's less what the bare slabs gain in DFT. Band edges are those of the unstrained bulk crystals in HSE06, plus any spin–orbit shift from r²SCAN in VASP, lined up by the atoms' potentials in each slab's middle, and followed to the interface along any field there.", "check_against_measurements": {"summary": "The barriers were compared with published measurements on 249 pairs, whatever face was measured and with a pair's two barriers related by its measured gap, and were 0.45 eV off for electrons and 0.53 for holes (root mean square), with the largest misses on wide gaps. Their differences between two substrates under one metal beat predicting none, though for electrons only narrowly without the gaps of over 5 eV, but those between two metals on one substrate didn't: they were 0.44 eV off against 0.38, though 70% of those measured at 0.2 eV or more had the right sign. The works were compared with those of 62 pairs, mostly from liquid drops on ceramics or glass and then raised by 28% (the median by which the solid metals' calculated surface energies exceed their liquids' measured surface tensions), and were 0.76 J/m² too high on average, most of all on nitrides, SiC and diamond, and their differences were worse than predicting none (1.04 against 0.54 J/m²). The dipole is unchecked. Where two metals' barriers were calculated to differ by 0.65 eV or more, the measured difference was typically a third of that, so a ranking of metals is the calculation's, and may not hold in real contacts. The 25 electron barriers that were calculated at 0.6 eV or less, with 1.5 eV or more for holes, were 0.5 eV too low on average. About a fifth of the library was added after this comparison: most of its magnets, ordered alloys and semimetals, every crystal of over 24 atoms, and those with Pr, Nd or a noble gas. Eleven electron barriers with those metals, seven of them Cr's, were then 0.77 eV off, or 0.43 without Cr on BN, which was 2.2 eV too low. Three more were stopped unfinished.", "properties": {"electron barrier": {"bar": "missed, with an error in a change of substrate of 0.63 eV, against a bar of 0.40 and 1.31 for predicting no change", "least_change_taken_as_resolved": "0.65 eV"}, "hole barrier": {"bar": "missed, with an error in a change of substrate of 0.80 eV, against a bar of 0.40 and 1.71 for predicting no change", "least_change_taken_as_resolved": "0.8 eV"}}, "failed": {"a barrier's change between two metals on one substrate": "an error of 0.44 eV, against a bar of 0.40 and 0.38 for predicting no change", "work of separation": "an error in a change of 1.04 J/m², against a bar of 0.45 and 0.54 for predicting no change"}}, "known_limit": "Against measurements of liquid metals on crystals with a gap, this method's works of separation did worse than predicting no change. They are those of ideal, clean faces, and can be many times the measured ones, above all on diamond, SiC and nitrides.", "warnings": ["Nothing tests how far the two crystals would react in time, or whether this interface could be grown. Other faces, endings or oxygen contents can give very different values."], "substrate": {"formula": "AlN", "space_group": "P6_3mc", "lattice_lengths_A": [3.102, 3.102, 4.972], "face": "(10-10)", "cells_in_the_ending": 1, "outer_planes_before_relaxing": "AlN, AlN at 0.9 Å, AlN at 2.7 Å", "on_the_relaxed_bare_face": "each element's outermost atom lies at a depth of 0.0 Å for N and 0.2 Å for Al", "hse06_gap_eV": 5.64, "r2scan_rvv10_gap_without_spin_orbit_coupling_eV": 4.88, "spin_orbit_coupling_included": false, "bare_ionisation_energy_eV": 6.85, "bare_electron_affinity_eV": 1.21}, "film": {"formula": "HfN", "space_group": "Fm-3m", "lattice_lengths_A": [4.514, 4.514, 4.514], "face": "(100)", "cells_in_the_ending": 1, "outer_planes_before_relaxing": "HfN, HfN at 2.3 Å", "on_the_relaxed_bare_face": "each element's outermost atom lies at a depth of 0.0 Å for N and 0.2 Å for Hf", "note": "The lattice lengths are the unstrained crystal's, and the bare levels the strained film's.", "bare_work_function_eV": 2.21}, "fit": "3 cells of HfN(100) on 2 of AlN(10-10), with [011] along [1-210], in 30.8 Å² and 92 atoms; the film is strained by +3.8% and −2.8% in the plane and +0.0% along its normal", "values": {"electron_barrier_eV": 2.28, "hole_barrier_eV": 3.36, "work_of_separation_J_per_m2": 1.94, "shortest_distance_across_A": 2.29, "interface_dipole_eV": -1.28}, "standard_errors": {}, "definitions": {"electron_barrier_eV": "The substrate's conduction edge less the Fermi level.", "hole_barrier_eV": "The Fermi level less the substrate's valence edge.", "work_of_separation_J_per_m2": "The energy to part the interface into two relaxed slabs, with the film still strained.", "shortest_distance_across_A": "The shortest distance between an atom of the substrate and one of the film.", "interface_dipole_eV": "How far joining raises the film's levels against the substrate's, from where a common vacuum level puts them."}, "search": ["the learned potential PET-MAD, with D3's dispersion, relaxed 32 placings, and has a work of separation of 1.88 J/m² for this one", "AlN ends, before relaxing and in one cell of its face, in AlN, AlN at 0.9 Å, AlN at 2.7 Å", "HfN ends, before relaxing and in one cell of its face, in HfN, HfN at 2.3 Å"], "other_endings": [], "bonding": "shortest distance across 2.29 Å (Hf–N, the film's atom first); contacts within 1.17 times their covalent radii and 0.7 Å of both atoms' shortest: Hf–N 6.5 per nm² at 2.29–2.31 Å, Hf–Al 6.5 per nm² at 2.74–2.93 Å", "structure": {"cell_A": [[3.102, 0.0, 0.0], [0.0, 9.944, 0.0], [0.0, 0.0, 44.8]], "symbols": "Al N Al N Al N Al N Al N Al N Al N Al N Al N Al N Al N Al N Al N Al N Al N Al N Al N Al N Al N Al N Al N Al N Al N Al N Al N Al N Al N Al N Hf N Hf N Hf N Hf N Hf N Hf N Hf N Hf N Hf N Hf N Hf N Hf N Hf N Hf N Hf N Hf N Hf N Hf N", "substrate_atoms": 56, "positions_from_the_learned_potential_A": [[3.1, 4.84, 7.23], [3.1, 3.09, 7.03], [1.55, 2.5, 7.8], [1.55, 0.6, 7.86], [1.55, 4.95, 9.71], [1.55, 3.06, 9.67], [3.1, 2.49, 10.55], [3.1, 0.59, 10.56], [3.1, 4.96, 12.35], [3.1, 3.07, 12.35], [1.55, 2.48, 13.25], [1.55, 0.58, 13.25], [1.55, 4.96, 15.04], [1.55, 3.07, 15.04], [0.0, 2.48, 15.93], [0.0, 0.58, 15.93], [3.1, 4.96, 17.72], [3.1, 3.07, 17.72], [1.55, 2.48, 18.62], [1.55, 0.58, 18.62], [1.55, 4.96, 20.42], [1.55, 3.08, 20.42], [0.0, 2.49, 21.27], [0.0, 0.6, 21.31], [0.01, 5.0, 23.23], [3.1, 3.05, 23.12], [1.55, 2.3, 23.85], [1.56, 0.42, 24.02], [3.1, 9.81, 7.23], [3.1, 8.06, 7.03], [1.55, 7.48, 7.8], [1.55, 5.58, 7.86], [1.55, 9.92, 9.71], [1.55, 8.04, 9.67], [3.1, 7.46, 10.55], [3.1, 5.56, 10.56], [3.1, 9.94, 12.35], [3.1, 8.04, 12.35], [1.55, 7.45, 13.25], [1.55, 5.55, 13.25], [1.55, 9.94, 15.04], [1.55, 8.04, 15.04], [0.0, 7.45, 15.93], [0.0, 5.55, 15.93], [3.1, 9.94, 17.72], [3.1, 8.04, 17.72], [1.55, 7.45, 18.62], [1.55, 5.55, 18.62], [1.55, 0.0, 20.39], [1.55, 8.04, 20.4], [0.0, 7.41, 21.22], [0.0, 5.53, 21.37], [0.0, 9.91, 23.07], [3.1, 8.05, 23.0], [1.55, 7.49, 23.75], [1.56, 5.7, 24.1], [0.04, 7.89, 37.58], [1.59, 9.55, 37.77], [1.58, 9.55, 35.42], [0.03, 7.89, 35.45], [0.03, 7.89, 33.18], [1.58, 9.55, 33.18], [1.58, 9.53, 30.9], [0.03, 7.89, 30.88], [0.03, 7.9, 28.55], [1.58, 9.53, 28.56], [1.57, 9.69, 26.22], [0.04, 7.9, 26.17], [0.04, 4.58, 37.58], [1.59, 6.24, 37.77], [1.58, 6.24, 35.42], [0.03, 4.58, 35.45], [0.03, 4.58, 33.18], [1.58, 6.24, 33.18], [1.58, 6.26, 30.91], [0.03, 4.59, 30.98], [0.03, 4.62, 28.75], [1.58, 6.25, 28.61], [1.58, 6.12, 26.31], [0.03, 4.53, 26.5], [0.04, 1.26, 37.58], [1.59, 2.92, 37.77], [1.58, 2.92, 35.42], [0.03, 1.26, 35.45], [0.03, 1.27, 33.18], [1.58, 2.92, 33.18], [1.58, 2.92, 30.94], [0.03, 1.25, 30.97], [0.03, 1.22, 28.73], [1.58, 2.91, 28.74], [1.59, 2.96, 26.64], [0.03, 1.31, 26.52]], "relaxed_positions_A": [[3.1, 4.84, 7.23], [3.1, 3.09, 7.03], [1.55, 2.5, 7.8], [1.55, 0.6, 7.86], [1.55, 4.95, 9.71], [1.55, 3.06, 9.67], [3.1, 2.49, 10.55], [3.1, 0.59, 10.56], [3.1, 4.96, 12.35], [3.1, 3.07, 12.35], [1.55, 2.48, 13.25], [1.55, 0.58, 13.25], [1.55, 4.96, 15.04], [1.55, 3.07, 15.04], [0.0, 2.48, 15.93], [0.0, 0.58, 15.93], [3.1, 4.96, 17.72], [3.1, 3.07, 17.72], [1.55, 2.48, 18.62], [1.55, 0.58, 18.62], [1.55, 4.96, 20.45], [1.55, 3.07, 20.4], [-0.0, 2.5, 21.29], [0.0, 0.6, 21.32], [0.0, 4.98, 23.27], [3.1, 3.06, 23.07], [1.55, 2.39, 23.97], [1.55, 0.42, 24.08], [3.1, 9.81, 7.23], [3.1, 8.06, 7.03], [1.55, 7.48, 7.8], [1.55, 5.58, 7.86], [1.55, 9.92, 9.71], [1.55, 8.04, 9.67], [3.1, 7.46, 10.55], [3.1, 5.56, 10.56], [3.1, 9.94, 12.35], [3.1, 8.04, 12.35], [1.55, 7.45, 13.25], [1.55, 5.55, 13.25], [1.55, 9.94, 15.04], [1.55, 8.04, 15.04], [0.0, 7.45, 15.93], [0.0, 5.55, 15.93], [3.1, 9.94, 17.72], [3.1, 8.04, 17.72], [1.55, 7.45, 18.62], [1.55, 5.55, 18.62], [1.55, 0.01, 20.42], [1.55, 8.04, 20.4], [0.0, 7.42, 21.25], [0.0, 5.54, 21.38], [0.0, 9.94, 23.12], [3.1, 8.07, 23.0], [1.55, 7.51, 23.78], [1.56, 5.72, 24.13], [0.03, 7.93, 37.64], [1.58, 9.59, 37.83], [1.58, 9.59, 35.48], [0.03, 7.93, 35.51], [0.03, 7.93, 33.24], [1.58, 9.59, 33.24], [1.58, 9.58, 30.97], [0.03, 7.94, 30.98], [0.03, 7.95, 28.68], [1.58, 9.57, 28.64], [1.57, 9.73, 26.28], [0.03, 7.97, 26.31], [0.03, 4.61, 37.64], [1.58, 6.27, 37.83], [1.58, 6.27, 35.48], [0.03, 4.61, 35.51], [0.03, 4.62, 33.24], [1.58, 6.27, 33.24], [1.58, 6.28, 30.95], [0.03, 4.62, 31.07], [0.03, 4.67, 28.85], [1.58, 6.31, 28.65], [1.57, 6.18, 26.39], [0.03, 4.62, 26.6], [0.03, 1.3, 37.64], [1.58, 2.96, 37.83], [1.58, 2.96, 35.48], [0.03, 1.3, 35.51], [0.03, 1.3, 33.24], [1.58, 2.96, 33.24], [1.58, 2.96, 31.0], [0.03, 1.3, 31.05], [0.03, 1.27, 28.8], [1.58, 2.96, 28.77], [1.59, 3.03, 26.64], [0.02, 1.31, 26.61]], "largest_force_eV_per_A": 0.069}, "run_times": ["structure search with the learned potential PET-MAD and D3 (92 atoms): 126 s on 16 vCPUs (AMD EPYC).", "r²SCAN+rVV10 potentials and edges of a bulk crystal in our DFT code (4 atoms): 4 s on 16 vCPUs (AMD EPYC).", "HSE06 band edges of a bulk crystal in our DFT code (4 atoms): 8 s on 16 vCPUs (Intel Xeon).", "r²SCAN+rVV10 relaxation of a slab in our DFT code, 3 runs (36 to 92 atoms): 28 to 360 s each on 16 vCPUs (AMD EPYC, Intel Xeon).", "r²SCAN+rVV10 single point of a slab in our DFT code, 3 runs (36 to 92 atoms): 38 to 205 s each on 16 vCPUs (AMD EPYC)."]}